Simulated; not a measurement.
{"title": "Si dissolved in ordered Ti₂CN", "series": ["Guests in ordered Ti₂CN, between the sites", "Guests in ordered Ti₂CN, on the C site", "Guests in ordered Ti₂CN, on the N site", "Guests in ordered Ti₂CN, on the Ti site", "Si in conducting nitrides, between the sites", "Si in conducting nitrides, on a metal's site", "Si in conducting nitrides, on a non-metal's site"], "method": "Plane-wave PAW DFT in our DFT code, in a neutral periodic cell of the ideal crystal, of fixed size, at 0 K, with no zero-point energy or spin–orbit coupling. The learned potential PET-OMat-S 1.0 proposed starting structures, and gives none of the values. r²SCAN relaxed them with quicker settings: a 2×2×2 k-mesh, a smearing of 0.2 eV, coarser grids, larger cores for a host's late metals, and plane waves that fade out around 390 eV. r²SCAN's energies are single points at those structures, on a 6×6×6 mesh (interpolated from a coarser one) with that cutoff at 510 eV and a search for lower electronic and magnetic states, and are extrapolated from a smearing of 0.1 eV to none. PBEsol, RPBE and optB86b-vdW gave single points on the coarse mesh, with spin only where r²SCAN has moments and with those structures stretched to each one's own lattice, and take r²SCAN's correction for the mesh.", "definitions": "A solution energy is that of putting one guest atom in the crystal, and is positive where that costs energy. The guest comes from diamond-cubic Si. A removed host atom joins its own pure element (hexagonal close-packed Ti; diamond; N₂ gas), so energies for different sites aren't for one equilibrium. A relaxation volume is by how much the defect would swell the crystal at a fixed shape (which the bulk modulus also assumes), from the cell's pressure. The strain energy is roughly what that swelling would take off the solution energy, and hasn't been taken off.", "known_errors": "These solution energies haven't been checked against measurements. In tests, a final mesh 1.6 times as dense moved 9 solution energies by 0.03 eV on average (0.9% of their size, and 0.06 eV at most). Cells of twice the size moved 15 solution energies by 0.05 eV on average (1.4% of their size, and 0.19 eV at most). VASP in our DFT code's place moved 9 solution energies by 0.01 eV on average (0.3% of their size, and 0.03 eV at most).", "host": {"name": "ordered Ti₂CN", "structure": "rock salt with C and N in the γ-LiFeO₂ order, as a model of the random alloy", "space_group": "I4_1/amd (141)", "r²SCAN lattice constants, Å": [4.272, 4.272, 8.582], "r²SCAN bulk modulus, GPa": 280, "supercell": "128 sites, at least 12.08 Å from their images", "formation energy, eV per atom": {"r²SCAN": -1.54, "PBEsol": -1.47, "RPBE": -1.24, "optB86b-vdW": -1.49}, "r²SCAN mean Bader charges, e": {"Ti": 1.83, "C": -1.9, "N": -1.76}}, "sites": {"on the Ti site": {"solution energy, eV": {"against pure Ti": {"r²SCAN": 4.1, "PBEsol": 3.66, "RPBE": 3.76, "optB86b-vdW": 3.87}}, "agreement": "r²SCAN, PBEsol, RPBE and optB86b-vdW put it from 3.66 to 4.10 eV, a spread of 11% of r²SCAN's value.", "in r²SCAN": {"guest's nearest atoms' distances, Å": {"N": [2.01, 2.01, 2.06], "C": [2.03, 2.03, 2.03]}, "guest's Bader charge, e": 2.9, "guest's Bader volume, Å³": 3.9, "guest's moment, μB": 0.0, "relaxation volume, Å³": -3.1, "those distances in the perfect crystal, Å": {"C": [2.12, 2.14, 2.14], "N": [2.14, 2.14, 2.17]}, "guest's distance from the site, Å": 0.01, "largest move of a host atom, Å": 0.13, "strain energy of the fixed cell, eV": 0.01, "atoms around the guest (x y z from it, Å)": "N 2.01 0.00 -0.04; N -2.01 0.00 -0.04; C 0.00 -2.03 -0.04; C 0.00 2.03 -0.04; C 0.00 0.00 2.03; N 0.00 0.00 -2.06; Ti 0.00 2.14 2.09; Ti 0.00 -2.14 2.09; Ti 2.14 0.00 2.13; Ti -2.14 0.00 2.13; Ti 2.14 -2.15 -0.06; Ti -2.15 -2.15 -0.06; Ti 2.14 2.15 -0.06; Ti -2.15 2.15 -0.06; Ti 0.00 -2.14 -2.16; Ti 0.00 2.14 -2.16; Ti 2.14 0.00 -2.20; Ti -2.14 0.00 -2.20"}}, "on the C site": {"solution energy, eV": {"against pure C": {"r²SCAN": 4.76, "PBEsol": 4.19, "RPBE": 4.21, "optB86b-vdW": 4.33}}, "agreement": "r²SCAN, PBEsol, RPBE and optB86b-vdW put it from 4.19 to 4.76 eV, a spread of 12% of r²SCAN's value.", "in r²SCAN": {"guest's nearest atoms' distances, Å": {"Ti": [2.29, 2.29, 2.29, 2.29, 2.31, 2.31]}, "guest's Bader charge, e": -1.07, "guest's Bader volume, Å³": 16.0, "guest's moment, μB": 0.0, "relaxation volume, Å³": 11.2, "those distances in the perfect crystal, Å": {"Ti": [2.12, 2.12, 2.14, 2.14, 2.14, 2.14]}, "guest's distance from the site, Å": 0.0, "largest move of a host atom, Å": 0.18, "strain energy of the fixed cell, eV": 0.09, "atoms around the guest (x y z from it, Å)": "Ti 2.29 0.00 -0.02; Ti -2.29 0.00 -0.02; Ti 0.00 2.29 0.02; Ti 0.00 -2.29 0.02; Ti 0.00 0.00 2.31; Ti 0.00 0.00 -2.31; C 0.00 -2.15 2.16; C 0.00 2.15 2.16; C -2.15 0.00 -2.16; C 2.15 0.00 -2.16; N -2.16 -2.16 0.00; N 2.16 -2.16 0.00; N -2.16 2.16 0.00; N 2.16 2.16 0.00; N 0.00 -2.15 -2.17; N 0.00 2.15 -2.17; N 2.16 0.00 2.17; N -2.16 0.00 2.17"}}, "on the N site": {"solution energy, eV": {"against pure N": {"r²SCAN": 6.41, "PBEsol": 6.05, "RPBE": 5.32, "optB86b-vdW": 6.12}}, "agreement": "r²SCAN, PBEsol, RPBE and optB86b-vdW put it from 5.32 to 6.41 eV, a spread of 17% of r²SCAN's value.", "in r²SCAN": {"guest's nearest atoms' distances, Å": {"Ti": [2.31, 2.31, 2.31, 2.31, 2.31, 2.31]}, "guest's Bader charge, e": -1.05, "guest's Bader volume, Å³": 16.0, "guest's moment, μB": 0.0, "relaxation volume, Å³": 12.6, "those distances in the perfect crystal, Å": {"Ti": [2.14, 2.14, 2.14, 2.14, 2.17, 2.17]}, "guest's distance from the site, Å": 0.0, "largest move of a host atom, Å": 0.17, "strain energy of the fixed cell, eV": 0.11, "atoms around the guest (x y z from it, Å)": "Ti 0.00 0.00 -2.31; Ti 0.00 0.00 2.31; Ti 0.00 -2.31 -0.01; Ti 0.00 2.31 -0.01; Ti 2.31 0.00 0.02; Ti -2.31 0.00 0.02; C -2.15 2.16 0.00; C 2.16 2.16 0.00; C -2.15 -2.16 0.00; C 2.16 -2.16 0.00; C 0.00 2.16 -2.16; C 0.00 -2.16 -2.16; C -2.16 0.00 2.17; C 2.16 0.00 2.17; N -2.16 0.00 -2.17; N 2.16 0.00 -2.17; N 0.00 2.16 2.18; N 0.00 -2.16 2.18"}}, "added, as an interstitial": {"solution energy, eV": {"r²SCAN": 7.09, "PBEsol": 6.77, "RPBE": 6.54, "optB86b-vdW": 6.85}, "agreement": "r²SCAN, PBEsol, RPBE and optB86b-vdW put it from 6.54 to 7.09 eV, a spread of 8% of r²SCAN's value.", "in r²SCAN": {"form": "The guest lies off the sites, 1.83 Å from the nearest.", "guest's nearest atoms' distances, Å": {"N": [1.75, 1.75], "C": [1.81, 1.81], "Ti": [2.26, 2.26]}, "guest's Bader charge, e": 2.81, "guest's Bader volume, Å³": 3.3, "guest's moment, μB": 0.0, "relaxation volume, Å³": 18.7, "atoms around the guest (x y z from it, Å)": "N 1.00 -1.02 1.01; N -1.00 -1.02 -1.01; C -1.04 1.05 1.04; C 1.04 1.05 -1.04; Ti -1.35 -1.24 1.32; Ti 1.35 -1.24 -1.32; Ti 1.27 1.40 1.29; Ti -1.27 1.40 -1.29", "strain energy of the fixed cell, eV": 0.24}}}, "run_times": ["r²SCAN relaxation of the perfect supercell, in our DFT code (128 atoms): 63 s on 16 vCPUs (AMD EPYC).", "r²SCAN single points at the full cutoff, on the fine mesh with a search for lower electronic states, and on the coarse mesh, in our DFT code, 5 runs (128 to 129 atoms): 809 to 2,032 s each on 16 vCPUs (AMD EPYC, Intel Xeon).", "single points in PBEsol, RPBE, optB86b-vdW, in our DFT code, 5 runs (128 to 129 atoms): 143 to 367 s each on 8 vCPUs (AMD EPYC, Intel Xeon).", "relaxations of a reference crystal or molecule in each functional, in our DFT code, 10 runs (2 to 8 atoms): 5 to 119 s each on 8 vCPUs (AMD EPYC).", "a search for single sites' forms with the learned potential PET-OMat-S 1.0, which only proposes structures, 3 runs (128 atoms): 52 to 87 s each on 4 vCPUs (AMD EPYC).", "r²SCAN relaxations of one site, in our DFT code, 3 runs (128 atoms): 78 to 93 s each on 8 vCPUs (AMD EPYC).", "a search for forms and paths with the learned potential PET-OMat-S 1.0, which only proposes structures (129 atoms): 432 s on 8 vCPUs (AMD EPYC).", "a stretch of the search for the lowest path, which is many r²SCAN relaxations and elastic bands, in our DFT code (129 atoms): 2,164 s on 16 vCPUs (AMD EPYC).", "r²SCAN single points at the full cutoff, on the fine mesh with a search for lower electronic states, and on the coarse mesh, in our DFT code, 2 runs (129 atoms): 817 to 1,039 s each on 32 vCPUs (Intel Xeon).", "single points in HSE06, in our DFT code (129 atoms): 47 s on one H200."]}